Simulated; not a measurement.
{"property": "cleavage with guests", "host": "Rh", "host_structure": "fcc", "plane": "(1 1 1)", "guest": "Ag on Rh sites", "coverage": "4.0 per nm², which is 1 in 4 of the plane's own cells", "series": ["The cleavage of fcc Rh on (1 1 1), with guests on Rh sites, 1 in 4 cells", "The cleavage of fcc Rh on (1 1 1), with Ag on Rh sites"], "definition": "The guests lie in an ordered sheet at the cut. The work of separation is the energy to part the crystal at a cut, per unit area, and so is the sum of the two new faces' energies. The rigid one moves the two sides apart with no atom relaxed, and the traction is its slope with the opening. The relaxed work's change for each guest is the guest's energy on the new face less that in the crystal, which is the segregation energy in Rice and Wang's theory of embrittlement. A negative one weakens the crystal. The number of guests is fixed, as in a fast fracture, and every cell is neutral. The relaxed work takes them from their lowest form in the crystal to their lowest on a face, and the rigid one parts the crystal as it has relaxed around them. The rigid values are those of one cut. The cut one layer further along, or one that leaves the guests on the other half, can be weaker. Other defects of the same atoms in the crystal, such as an interstitial guest beside a vacancy, weren't searched, and may be lower. The z axis is the plane's normal, so a slab's upper face is (1 1 1).", "method": "r²SCAN in VASP 6.6.1 (a patched build), on 28 sites that are 15.4 Å thick, in a cell of 5.37 × 5.37 Å at 60°, with about 12.5 Å of vacuum once they're apart. The learned potential PET-MAD ranked the plane's cuts, of which r²SCAN's lowest was taken, and searched the clean faces for a reconstruction in this cell. It then relaxed the guest from the faces' outermost Rh sites, and from each sort of Rh site in the crystal, in 22 relaxations. r²SCAN relaxed the lowest forms, and every value and structure here is DFT's. In the crystal the plane's lattice and the cell's lean were held, and its height relaxed on the coarser mesh, so the traction at no opening isn't quite zero. The guest was given no moment of its own in its relaxations. In the guest's relaxations, the host's own atoms were given moments only on a face whose clean form has some. Proposed forms in which a layer peels off, or a whole dense plane of a clean face slides onto other sites, were left out, since in a metastable crystal they begin another phase. The slab's middle, with 4 of its atoms, was held as in the crystal. The rest was relaxed on 25 k-points, and the energy is on 75 k-points, with Methfessel–Paxton smearing of 0.16 eV and, where its faces differ, a dipole correction. A relaxation had that only if the slab has a gap and its two vacuum levels differ by over 1 eV. The closed cell has the same points in the plane, and its cut was opened by lengthening its third vector, with fewer points along that as it opens, which can move the curve's tail by up to 3% of the work. All values are from plane waves to 600 eV and the PAW datasets Rh_sv_GW and Ag_sv_GW. Stresses were corrected for the basis's Pulay stress. Moments, parallel on each face, were tried on any d elements among the atoms that lose bonds. A magnetic state is given if it's over 4 meV lower, so where moments are just setting in, a traction can be too high by a few per cent of the peak. PBEsol, RPBE and r²SCAN+rVV10 repeated the key energies, and the traction at r²SCAN's peak, as single points on its structures, strained to their own lattices, but for r²SCAN+rVV10, which is on r²SCAN's. The other functionals had the starting moments of r²SCAN's magnetic states, and tried no others. Bader's charges are from critic2. Neighbours are listed out to 3.28 Å, or to 1.22 times the nearest one's distance if that is more, and gaps are those on the k-mesh. There is no spin–orbit coupling, zero-point motion or temperature.", "known_errors": "On the cases calculated so far, the main method missed its check against published measurements, most of them taken from abstracts or at second hand: against solutes' measured enthalpies of segregation to elements' surfaces, the sign was right in 63 of 69. The size was off by 85% (0.33 eV) at the median of 30, and typically 1.7 times the measured one, and the order was right in 87% of the pairs whose measurements differ by over 30%. In a few tests, a finer k-mesh, a thicker slab or single points in a second code, our DFT code, moved a guest's change in the relaxed work by about 0.01 eV, or under 1% of its cell's work. A harder search of 9 random cases moved none by over 0.01 eV. Those forms are included, but a face, or a guest on a site, may have a lower one too. The changes in the rigid work and the traction depend far more on the guest's form, and on how it lies to the cut: with N in AlN, two equally low forms give the first as 0.0 and −1.0 eV. ", "doubts": ["Some of these results are doubtful; see the notes after them."], "change_in_the_relaxed_work_eV_per_guest": {"r2SCAN": -1.02, "PBEsol": -1.03, "RPBE": -1.01, "r2SCAN+rVV10": -1.03}, "agreement_on_that_change": "The methods agree on the sign. They span 0.02 eV, or 2% of their mean size.", "change_in_the_relaxed_work_percent": {"r2SCAN": -14.3, "PBEsol": -13.5, "RPBE": -17.2, "r2SCAN+rVV10": -12.4}, "change_in_the_rigid_work_eV_per_guest": {"r2SCAN": -0.84, "PBEsol": -0.82, "RPBE": -0.77, "r2SCAN+rVV10": -0.87}, "change_in_the_peak_traction_percent": {"r2SCAN": -12.9, "PBEsol": -11.9, "RPBE": -13.6, "r2SCAN+rVV10": -12.1}, "agreement_on_the_traction's_change": "The methods agree on the sign. They span 1.7 percentage points, or 13% of their mean size.", "relaxed_work_of_separation_J_per_m2": {"with_guests": {"r2SCAN": 3.89, "PBEsol": 4.24, "RPBE": 3.03, "r2SCAN+rVV10": 4.66}, "clean": {"r2SCAN": 4.54, "PBEsol": 4.91, "RPBE": 3.65, "r2SCAN+rVV10": 5.32}}, "peak_traction_GPa": {"with_guests": {"r2SCAN": 30.1, "PBEsol": 33.3, "RPBE": 25.7, "r2SCAN+rVV10": 32.6}, "clean": {"r2SCAN": 34.5, "PBEsol": 37.8, "RPBE": 29.8, "r2SCAN+rVV10": 37.1}}, "cut": {"bonds_broken_in_the_cell": "12 Rh–Rh of 2.69 Å", "outermost_atoms": "4 Rh on both faces", "gap_between_its_atomic_planes_ang": 2.19}, "perfect_crystal_r2SCAN": {"space_group": "Fm-3m (225)", "conventional_cell_to_which_the_indices_refer": {"a_ang": 3.8}, "atoms": [{"element": "Rh", "neighbours_ang": "12 Rh at 2.687", "bader_charge_e": 0.0}]}, "guest_in_the_crystal_r2SCAN": {"distance_from_the_cut's_middle_ang": 1.12, "neighbours_ang": "6 Rh at 2.687, 6 Rh at 2.743", "bader_charge_e": 0.1, "expansion_along_the_normal_on_the_coarser_mesh_ang": 0.08, "that_on_the_finer_mesh_estimated_from_its_remaining_stress_ang": 0.06, "starts_on_the_coarser_mesh": [{"start": "one of the search's", "ended": "as the one given"}], "structure": {"cell_ang": [[5.374, 0.0, 0.0], [2.687, 4.654, 0.0], [-2.687, -1.551, 15.442]], "atoms_ang": ["Rh 1.344 0.776 1.086", "Rh 2.686 1.551 3.319", "Rh 4.031 2.327 5.515", "Rh 5.375 3.103 7.718", "Rh 6.718 3.879 9.903", "Rh 8.044 4.644 12.091", "Rh 2.670 3.113 1.146", "Rh 4.031 3.880 3.319", "Rh 5.375 4.654 5.518", "Rh 6.718 5.429 7.718", "Rh 8.060 6.206 9.917", "Rh 9.405 7.002 12.091", "Rh 10.749 7.757 14.339", "Rh 4.031 0.756 1.146", "Rh 5.376 1.551 3.319", "Rh 6.718 2.328 5.518", "Rh 8.061 3.103 7.718", "Rh 9.405 3.877 9.917", "Rh 10.766 4.644 12.091", "Rh 12.092 5.430 14.339", "Rh 5.392 3.113 1.146", "Rh 6.718 3.879 3.333", "Rh 8.061 4.654 5.518", "Rh 9.405 5.430 7.721", "Rh 10.750 6.206 9.917", "Rh 12.092 6.981 12.150", "Rh 13.436 7.757 14.339", "Ag 9.405 5.430 14.339"]}}, "guest_on_a_face_r2SCAN": {"face": "upper", "height_over_the_host's_outermost_atom_ang": 0.4, "neighbours_ang": "6 Rh at 2.717, 3 Rh at 2.981", "bader_charge_e": 0.07, "work_function_eV": {"upper_face": 5.0, "lower_face": 5.14}, "starts_on_the_coarser_mesh": [{"start": "one of the search's", "ended": "as the one given"}], "structure": {"cell_ang": [[5.374, 0.0, 0.0], [2.687, 4.654, 0.0], [0.0, 0.0, 25.7]], "atoms_ang": ["Rh 1.344 0.775 6.291", "Rh 2.688 1.551 8.442", "Rh 4.031 2.327 10.624", "Rh 5.374 3.103 12.832", "Rh 6.718 3.878 15.014", "Rh 8.065 4.656 17.214", "Rh 2.689 3.102 6.296", "Rh 4.031 3.878 8.442", "Rh 5.374 4.654 10.616", "Rh 6.718 5.430 12.832", "Rh 8.063 6.205 15.045", "Rh 9.405 6.977 17.214", "Rh 10.748 7.757 19.357", "Rh 4.031 0.777 6.296", "Rh 5.374 1.551 8.442", "Rh 6.718 2.326 10.616", "Rh 8.062 3.103 12.832", "Rh 9.405 3.880 15.045", "Rh 10.745 4.656 17.214", "Rh 12.092 5.429 19.357", "Rh 5.373 3.102 6.296", "Rh 6.718 3.878 8.440", "Rh 8.062 4.654 10.616", "Rh 9.405 5.430 12.832", "Rh 10.747 6.205 15.045", "Rh 12.092 6.981 17.217", "Rh 13.437 7.757 19.357", "Ag 9.405 5.430 19.761"]}}, "clean_slab_r2SCAN": {"work_function_eV": 5.12, "largest_move_from_the_crystal's_sites_ang": 0.05}, "rigid_opening_with_guests_r2SCAN": {"columns": ["opening_ang", "energy_J_per_m2", "traction_GPa", "largest_moment_muB"], "rows": ["0 | 0.0 | 0.5 | –", "0.25 | 0.387 | 25.7 | –", "0.45 | 0.959 | 30.1 | 0.31", "0.65 | 1.546 | 28.3 | 0.49", "0.9 | 2.194 | 23.4 | 0.61", "1.4 | 3.102 | 13.3 | 0.72", "2.2 | 3.754 | 4.47 | 0.78", "apart | 4.053 | – | 0.77"]}, "rigid_opening_clean_r2SCAN": {"columns": ["opening_ang", "energy_J_per_m2", "traction_GPa"], "rows": ["0 | 0.0 | 0.17", "0.25 | 0.437 | 29.2", "0.45 | 1.093 | 34.5", "0.65 | 1.77 | 32.6", "0.9 | 2.513 | 26.8", "1.4 | 3.545 | 15.1", "2.2 | 4.276 | 4.88", "apart | 4.594 | –"]}, "notes_on_the_results": {"doubts": ["From either of two starts, a single point for PBEsol's value kept under half the moments of the state that it repeats, so it may be another magnetic state's.", "From either of two starts, a single point for RPBE's value kept under half the moments of the state that it repeats, so it may be another magnetic state's.", "r²SCAN gave the host's atoms at the faces moments of up to 0.77 μB, though the crystal isn't a magnet. It tends to overstate metals' magnetism."]}, "run_times": ["r²SCAN relaxation of the crystal, in VASP (1 atoms): 168 s on 16 vCPUs (AMD EPYC).", "a search of cuts and their faces on the learned potential PET-MAD (7 atoms): 60 s on 16 vCPUs (Intel Xeon).", "r²SCAN relaxation of a slab, in VASP (7 atoms): 399 s on 16 vCPUs (AMD EPYC).", "r²SCAN trial of moments, in VASP (7 atoms): 632 s on 16 vCPUs (AMD EPYC).", "r²SCAN relaxation of a slab, from a shake, in VASP (7 atoms): 745 s on 16 vCPUs (AMD EPYC).", "a search of faces in a wider cell on the learned potential PET-MAD (28 atoms): 215 s on 16 vCPUs (AMD EPYC).", "r²SCAN relaxation of a slab, in VASP, 2 runs (28 atoms): 482 to 1,599 s each on 32 vCPUs (AMD EPYC).", "r²SCAN trial of moments, in VASP (28 atoms): 1,344 s on 32 vCPUs (AMD EPYC).", "r²SCAN relaxation of a slab, from a shake, in VASP (28 atoms): 6,677 s on 32 vCPUs (AMD EPYC).", "a search of a guest's sites on the learned potential PET-MAD (28 atoms): 118 s on 16 vCPUs (AMD EPYC).", "r²SCAN single point of the closed cell, in VASP, 3 runs (28 atoms): 384 to 975 s each on 32 vCPUs (AMD EPYC, Intel Xeon).", "r²SCAN single point of a slab, in VASP, 4 runs (28 atoms): 1,202 to 3,693 s each on 32 vCPUs (AMD EPYC, Intel Xeon).", "r²SCAN single point of a partly opened cut, in VASP, 12 runs (28 atoms): 842 to 5,095 s each on 32 vCPUs (AMD EPYC, Intel Xeon).", "PBEsol relaxation of the crystal, in VASP (1 atoms): 27 s on 16 vCPUs (AMD EPYC).", "PBEsol single point of the closed cell, in VASP, 2 runs (28 atoms): 498 to 501 s each on 32 vCPUs (AMD EPYC).", "PBEsol single point of a slab, in VASP, 5 runs (28 atoms): 475 to 2,333 s each on 32 vCPUs (AMD EPYC).", "PBEsol single point of a partly opened cut, in VASP, 3 runs (28 atoms): 564 to 2,057 s each on 32 vCPUs (AMD EPYC, Intel Xeon).", "RPBE relaxation of the crystal, in VASP (1 atoms): 35 s on 16 vCPUs (AMD EPYC).", "RPBE single point of the closed cell, in VASP, 2 runs (28 atoms): 401 to 566 s each on 32 vCPUs (AMD EPYC).", "RPBE single point of a slab, in VASP, 5 runs (28 atoms): 614 to 3,365 s each on 32 vCPUs (AMD EPYC, Intel Xeon).", "RPBE single point of a partly opened cut, in VASP, 3 runs (28 atoms): 758 to 2,264 s each on 32 vCPUs (AMD EPYC).", "r²SCAN+rVV10 single point of the closed cell, in VASP, 2 runs (28 atoms): 573 to 752 s each on 32 vCPUs (AMD EPYC).", "r²SCAN+rVV10 single point of a slab, in VASP, 4 runs (28 atoms): 882 to 3,321 s each on 32 vCPUs (AMD EPYC, Intel Xeon).", "r²SCAN+rVV10 single point of a partly opened cut, in VASP, 2 runs (28 atoms): 1,178 to 2,738 s each on 32 vCPUs (AMD EPYC).", "r²SCAN relaxation of the crystal with its guest, in VASP (28 atoms): 1,043 s on 32 vCPUs (Intel Xeon)."]}